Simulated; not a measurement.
{"series": "Na in conducting borides, oxides and phosphides, between the sites", "what_changes": "the host", "about": "These values are gathered from the members' own records, and the series may have further members that aren't given here. A pair of members is compared in the methods that have both. The methods disagree on it if two put it in opposite orders, each by more than any stated margin, and it's otherwise too close to tell if one is within that margin. Signs are counted likewise. A percentage is null where the mean size is within the margin. Agreement between methods doesn't show that they're right.", "quantities": [{"quantity": "the solution energy from the guest's element, in eV", "methods_and_checks": [{"for": ["ZrB₂", "NbB₂", "MoP", "HfB₂", "TaB₂", "IrO₂"], "about": "Calculated in the DFT code at 0 K, at r²SCAN's structures, which began from a learned potential's search. The other methods are single points. These solution energies haven't been checked against measurements."}, {"for": ["RuO₂"], "about": "The other methods are single points. These solution energies haven't been checked against measurements."}], "members": [{"member": "ZrB₂", "note": "Its own record lists a doubt.", "r²SCAN": 11.49, "PBEsol": 11.55, "RPBE": 11.7, "optB86b-vdW": 11.39}, {"member": "NbB₂", "note": "In its lowest form the guest has taken a host atom's site, and pushed that atom out. Its own record lists a doubt.", "r²SCAN": 11.44, "PBEsol": 11.72, "RPBE": 11.43, "optB86b-vdW": 11.3}, {"member": "MoP", "r²SCAN": 7.51, "PBEsol": 7.7, "RPBE": 7.63, "optB86b-vdW": 7.4}, {"member": "RuO₂"}, {"member": "HfB₂", "note": "Its own record lists a doubt.", "r²SCAN": 12.58, "PBEsol": 12.56, "RPBE": 12.68, "optB86b-vdW": 12.37}, {"member": "TaB₂", "note": "In its lowest form the guest has taken a host atom's site, and pushed that atom out. Its own record lists a doubt.", "r²SCAN": 11.59, "PBEsol": 11.85, "RPBE": 11.43, "optB86b-vdW": 11.38}, {"member": "IrO₂", "r²SCAN": 1.12, "PBEsol": 1.53, "RPBE": 1.6, "optB86b-vdW": 1.26}]}, {"quantity": "the migration barrier as an interstitial, along the easiest direction, in eV", "methods_and_checks": [{"for": ["ZrB₂", "NbB₂", "MoP", "HfB₂", "TaB₂", "IrO₂"], "about": "Calculated in the DFT code at 0 K, at r²SCAN's structures, which began from a learned potential's search. The other methods are single points. Interstitials' barriers in compounds haven't been checked against measurements."}, {"for": ["RuO₂"], "about": "The other methods are single points. Interstitials' barriers in compounds haven't been checked against measurements."}], "members": [{"member": "ZrB₂", "note": "Its own record lists a doubt.", "r²SCAN": 0.79, "PBEsol": 0.76, "RPBE": 0.71, "optB86b-vdW": 0.74}, {"member": "NbB₂", "note": "In its lowest form the guest has taken a host atom's site, and pushed that atom out. Its own record lists a doubt.", "r²SCAN": 0.85, "PBEsol": 0.81, "RPBE": 0.96, "optB86b-vdW": 0.83}, {"member": "MoP", "r²SCAN": 0.87, "PBEsol": 0.76, "RPBE": 0.72, "optB86b-vdW": 0.83}, {"member": "RuO₂"}, {"member": "HfB₂", "note": "Its own record lists a doubt.", "r²SCAN": 0.78, "PBEsol": 0.74, "RPBE": 0.69, "optB86b-vdW": 0.73}, {"member": "TaB₂", "note": "In its lowest form the guest has taken a host atom's site, and pushed that atom out. Its own record lists a doubt.", "r²SCAN": 1.36, "PBEsol": 1.29, "RPBE": 1.49, "optB86b-vdW": 1.31}, {"member": "IrO₂", "r²SCAN": 0.23, "PBEsol": 0.22, "RPBE": 0.19, "optB86b-vdW": 0.23}]}]}